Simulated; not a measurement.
{"formula": "Sc5Sn3As", "space_group": "P6_3/mcm", "property": "orbital make-up of the electronic states", "method": {"name": "r²SCAN, with Löwdin's projections of the states", "program": "our DFT code", "known_error": "In our tests on 61 crystals, our DFT code and VASP agreed within 0.05 eV on a centre and 1 point on a share nine times in ten, but another choice of orbitals often changes a share by 10 to 60% of itself, and typically moves a centre by 0.1 eV, or by 0.3 for an early metal's d and 0.7 for a metal's p."}, "notes": ["Our DFT code projects the states on free atoms' orbitals, made orthogonal by Löwdin's method, and our own script averages over energy, so counts and shares are approximate.", "A shell's centre is the mean energy of the middle 80% of its filled states, over all its element's atoms, and its marks are the means around their 10% and 90% points. Its count includes its share of the bonds, so a formally empty shell has one too.", "Energies are from the Fermi level, and states are counted down to −17 eV. A shell may have gaps between its marks, so its centre is a mean and needn't be a level. Weight in a distant band can pull a mark far out, and the centre too.", "Densities of states are of both spins, and are converged to about 5%, except beside narrow peaks and in dips. Those at the Fermi level are averaged over about 0.1 eV, so beside a steep edge they take in its tail.", "The rest of the states lies in shells that aren't named, such as most elements' outer s, or in no orbital, as between the atoms. Most metals' empty p shells aren't projected on, so their neighbours' counts and shares take in part of that weight.", "The d shell of Sc is wide enough to take in part of the neighbours' states, so its weight in the filled states and at the Fermi level can be too high.", "These states are calculated without spin–orbit coupling, which would split Sn 5p."], "caution": "The crystal's structure or ground state is in some doubt; see the notes after the results.", "structure": {"cell": {"a": 8.635, "c": 6.212}, "sites": [["Sc", "4d", "1/3", "2/3", 0], ["Sc", "6g", 0.2492, 0, 0.25], ["Sn", "6g", 0.6018, 0, 0.25], ["As", "2b", 0, 0, 0]], "relaxed_in": "r²SCAN", "starting_structure": "a guess, made by putting other elements into another crystal's structure, and relaxing or resizing it with learned potentials"}, "values": {"filled_shells": {"Sc 3d": {"electrons_per_atom": 1.9, "centre_eV": -1.8, "lower_mark_eV": -5.6, "upper_mark_eV": -0.4}, "Sn 5s": {"electrons_per_atom": 1.4, "centre_eV": -7.59, "lower_mark_eV": -8.6, "upper_mark_eV": -5.0}, "Sn 5p": {"electrons_per_atom": 3.3, "centre_eV": -2.3, "lower_mark_eV": -4.5, "upper_mark_eV": -0.8}, "As 4s": {"electrons_per_atom": 1.6, "centre_eV": -11.46, "lower_mark_eV": -12.4, "upper_mark_eV": -8.5}, "As 4p": {"electrons_per_atom": 3.8, "centre_eV": -3.41, "lower_mark_eV": -5.3, "upper_mark_eV": -1.3}}, "states_at_the_fermi_level_per_eV_per_atom": 0.33, "mean_states_per_eV_per_atom_in_ranges_from_the_fermi_level": {"−1.5 to 0 eV": 0.55, "−0.3 to 0 eV": 0.39, "0 to 0.3 eV": 0.57, "0 to 1.5 eV": 0.7}, "shares_at_the_fermi_level_percent": {"Sc 3d": 78, "Sn 5p": 10, "As 4p": 4, "the rest": 7}, "states_at_the_fermi_level_per_eV_per_atom_of_its_element": {"Sc 3d": 0.46, "Sn 5s": 0.005, "Sn 5p": 0.1, "As 4s": 0.007, "As 4p": 0.13}}, "ground_state": {"method": "r²SCAN", "program": "our DFT code", "energy_above_hull_meV_per_atom": 0, "magnetic_order": "antiferromagnetic"}, "notes_on_the_results": {"notes": ["Within 1.5 eV of the Fermi level the density of states, per eV and atom and averaged over about 0.1 eV, is highest (0.90) at +0.50 eV. Within 1.5 eV of the Fermi level it is lowest (0.28) at −0.10 eV.", "The remaining notes are on the crystal's structure and ground state.", "Only some starts reach its moments, and DFT often gives such a metal moments that the real one lacks, so this one's may not be real."]}, "run_times": {"this_property": ["Our DFT code, r²SCAN single point with density of states (18 atoms, 150 k-points, 891-point k-mesh for the density of states, spin-polarised): 2.9 min on 16 vCPUs (AMD EPYC)."]}}